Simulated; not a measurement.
{"film": "amorphous Ga₂O₃", "defect": "an oxygen vacancy", "series": "Oxygen vacancies in amorphous Ga₂O₃, from site to site", "method": "Plane-wave PAW DFT in our DFT code, at the one k-point (¼, ¼, ¼) and at the film's own fixed lattice. r²SCAN found the structures, with the middle of a smooth cutoff at 330 eV in the searches and then at 540 eV. HSE06, DD-PBE0 and HISS are single points at those structures, at 510 eV. DD-PBE0 has 1/ε∞ = 0.307 of exact exchange, by the film's calculated ε∞, and HISS is a double range-separated hybrid. An even number of electrons was relaxed without spin, and then tested for a lower magnetic state in r²SCAN, but in the hybrids only at saddles with a narrow gap. \"HSE06, relaxed\" is no single point, but has each structure converged again in HSE06. At each charge DFT relaxed starting structures about the site, and for a full shell that stayed there a learned potential proposed more. The lowest form at the site was taken, which needn't be the lowest in the cell. Where hops were searched, it then settled, step by step, into any lower minimum that it reaches with its electrons kept, either over less than 0.2 eV or, if that minimum is no hop away, by a way no higher than its lowest hop. Values are for the settled form unless they say otherwise. A vacancy lies at that O site of the perfect film which is left over when all O are matched to those by the least movement, so it can move while trapped electrons stay on some of the same metals. An ionised one often settles at another site, and its main level then includes that move. Annealing, which wasn't done, would let an ionised one find lower sites and the glass close up further about it, and so raise its levels. A hop moves an O or H by over 1.5 Å to another site, or changes what an H is bonded to. It keeps any trapped electrons at every minimum and saddle on its way, and in r²SCAN has a barrier back of at least 0.15 eV. Its barrier is r²SCAN's highest saddle over the start, with no zero-point energy or correction for images. Where it has several, those within 0.1 eV of that one were tested too, and some lower ones, as where its prefactor is large. Its rate adds the waiting time over any of them that lengthens the wait by a quarter or more in some method. An untested one may still be the slowest. A rate is along that one way, and counts no time in any minimum but the start. A hop's end may fall further. A single hop may be undone, so these aren't the activation energies of diffusion. Climbing-image nudged elastic bands (NEBs) ran towards the likeliest neighbouring minima. A saddle was sought at each hump, and any that converged was relaxed down both sides, until saddles, or NEBs with no hump, joined the two ends, or a few rounds had run. The lowest hops found are given, with each sort of end in turn. Rates are from harmonic transition-state theory with quantum modes and no thermal expansion, times Skodje and Truhlar's tunnelling factor for a parabolic barrier. A prefactor is one saddle's rate divided by exp(−barrier/kT), so it includes the zero-point energy, which the barrier leaves out. Every method's rate has r²SCAN's prefactor, in which any other mode within 15 cm⁻¹ of zero counts as 15. The modes are the whole cell's, at the lower cutoff. Structures and charges are r²SCAN's. In, Ga and Zn count as bonded to O within 2.65, 2.35 and 2.5 Å, and to H within 2.45, 2.2 and 2.25. A bond to O is broken or made if it passes that by 0.15 Å on both sides. Coordinates are in Å from the O, the vacant site, the H or the middle of two H.", "film's_making": "The film is modelled by 8 cubic, periodic and stoichiometric cells of 180 atoms, with no surface and no hydrogen of their own. A learned potential cooled each from a melt, at 10 K/ps from 1,900 to 700 K, at no pressure. r²SCAN relaxed the cells to zero pressure, though a cube keeps a shear stress of about 1 GPa, and aged them: it put a vacancy (neutral, and +2) or a proton at each O, or a hydride beside each metal atom, relaxed, undid that and relaxed again, and kept any form that was over 0.04 eV lower with no O–O or metal–metal bond. A wider search can still find lower ones. A sputtered or ALD film isn't made so, and its structure may differ.", "known_errors": "At 34 sites r²SCAN's search was repeated with twice the effort and another seed. Of their 50 lowest barriers, 37 stayed within 0.05 eV. The rest moved by a median of 24%, and three several-fold, mostly as the defect began in another form. At the full cutoff and with opposite finite differences, 12 hops' r²SCAN prefactors moved by 0.08 of a decade (root mean square; 20%), but the harmonic approximation itself wasn't tested. Converged again in cells eight times as large, in r²SCAN at the lower cutoff, 61 barriers moved by 0.10 eV (root mean square; 12% of their mean), and most where the defect rearranges the film widely. Nine more had saddles whose filled level lay over r²SCAN's conduction edge or within 0.3 eV of it, and at least four of those ionised. Even with their electrons kept at the defect, the nine fell by 25% on average (17% in HSE06 at those structures), and two by over 75%. At the same structures, 31 r²SCAN barriers differed in VASP by 0.05 eV (root mean square; 6%). Against the RPA at the same structures, 36 barriers of defects with H were on average 12% lower in r²SCAN, and 7 to 8% in HSE06 and DD-PBE0, while HISS's scattered by 12%. For 24 of bare vacancies, the root mean square difference was 5% in HSE06 and DD-PBE0, 10% in r²SCAN and 14% in HISS. ", "lab_check": "We found no measured barrier or rate that is known to be this defect's, so these values are unchecked. Models of films' anneals and transistors' drift that were built on like calculations have missed their tests against measurements.", "cell": {"atoms": "Ga72 O108", "side_Å": 12.96, "film's_density_g/cm³": 5.26}, "site": "cell 8, site 121 (Ga4), an O that was chosen at random, apart from its cell's others", "charges": [{"charge": "+2", "start": {"vacant_O_site_in_the_perfect_film": {"its_metals_(and_how_many_O_each_has)": "Ga at 1.93 Å (6 O), Ga at 1.94 Å (5 O), Ga at 1.98 Å (6 O), Ga at 2.20 Å (5 O)", "Bader_charge_e": -1.34, "electron's_potential_energy_over_the_mean_at_O_eV": 0.54}}, "search": "14 relaxations at neighbouring places, 13 NEBs and 16 saddles", "hops": [{"hop": "the vacancy moves", "saddles_on_the_way": 2, "film's_change": {"furthest_move": "O by 1.82 Å", "move_over_0.5_Å": "2 O and 1 Ga", "bonds_broken": "2 Ga–O", "bonds_made": "3 Ga–O"}, "saddle": {"its_unstable_mode_moves_most": "O", "moving_O's_metals": "Ga at 1.75 Å (4 O), Ga at 1.81 Å (5 O)", "atoms_within_3.5_Å_of_the_moving_O_xyz": "O 0.00 0.00 0.00; Ga -0.14 -1.74 0.00; Ga 0.15 1.79 -0.24; O -0.65 1.94 1.58; O 1.26 1.58 -1.89; O -0.11 -2.22 -1.80; O -1.35 2.41 -1.20; Ga -2.35 1.38 1.46; O -1.61 -2.57 0.69; O 3.05 -0.54 -0.39; Ga -2.43 0.92 -1.81; O 1.20 -2.82 0.88; O -3.20 0.95 -0.13; Ga 3.11 0.31 1.30; O -0.45 -1.62 2.97; Ga 2.96 1.06 -1.42; O 1.14 3.26 0.42", "imaginary_wavenumber_cm⁻¹": 114}, "end": {"metals_about_the_emptied_site": "Ga3"}, "end_over_the_start_eV": {"r²SCAN": 0.08, "HSE06": 0.22, "DD-PBE0": 0.31, "HISS": 0.5, "HSE06, relaxed": 0.21}, "barrier_eV": {"r²SCAN": 0.33, "HSE06": 0.42, "DD-PBE0": 0.45, "HISS": 0.55, "HSE06, relaxed": 0.42}, "barrier's_range_across_methods": {"eV": 0.21, "percent_of_their_mean": 49}, "zero-point_change_eV": -0.05, "rates": {"100 °C": {"prefactor_THz": 33.0, "log10_of_the_rate_per_second": {"r²SCAN": 9.0, "HSE06": 7.9, "DD-PBE0": 7.4, "HISS": 6.1, "HSE06, relaxed": 7.9}, "range_in_decades": 2.9}, "250 °C": {"prefactor_THz": 27.0, "log10_of_the_rate_per_second": {"r²SCAN": 10.2, "HSE06": 9.4, "DD-PBE0": 9.1, "HISS": 8.2, "HSE06, relaxed": 9.4}, "range_in_decades": 2.1}, "400 °C": {"prefactor_THz": 25.0, "log10_of_the_rate_per_second": {"r²SCAN": 10.9, "HSE06": 10.3, "DD-PBE0": 10.0, "HISS": 9.3, "HSE06, relaxed": 10.3}, "range_in_decades": 1.6}}, "notes": ["In HISS there is little or no barrier back, so the end wouldn't last."]}, {"hop": "the vacancy moves", "saddles_on_the_way": 1, "film's_change": {"furthest_move": "O by 1.74 Å", "move_over_0.5_Å": "3 O", "bonds_broken": "2 Ga–O", "bonds_made": "1 Ga–O"}, "saddle": {"its_unstable_mode_moves_most": "O", "moving_O's_metals": "Ga at 1.80 Å (5 O), Ga at 1.82 Å (4 O)", "atoms_within_3.5_Å_of_the_moving_O_xyz": "O 0.00 0.00 0.00; Ga -0.09 0.66 -1.67; Ga -0.09 1.04 1.49; O 0.94 2.20 -0.90; O -1.47 -0.02 2.18; O -0.59 -1.07 -2.51; O 1.63 1.25 1.94; Ga 2.44 1.45 0.04; Ga -2.76 -0.08 0.73; Ga 2.21 -1.80 0.32; O 0.70 -2.64 0.91; O -2.87 -0.10 -1.10; O 3.18 -0.24 0.55; O 2.13 -2.13 -1.55; O -1.49 1.53 -2.66; O -0.75 2.79 1.87", "imaginary_wavenumber_cm⁻¹": 117}, "end": {"metals_about_the_emptied_site": "Ga3"}, "end_over_the_start_eV": {"r²SCAN": 0.34, "HSE06": 0.39, "DD-PBE0": 0.42, "HISS": 0.43, "HSE06, relaxed": 0.39}, "barrier_eV": {"r²SCAN": 0.65, "HSE06": 0.66, "DD-PBE0": 0.69, "HISS": 0.71, "HSE06, relaxed": 0.67}, "barrier's_range_across_methods": {"eV": 0.07, "percent_of_their_mean": 10}, "zero-point_change_eV": -0.02, "rates": {"100 °C": {"prefactor_THz": 8.0, "log10_of_the_rate_per_second": {"r²SCAN": 4.1, "HSE06": 3.9, "DD-PBE0": 3.6, "HISS": 3.3, "HSE06, relaxed": 3.9}, "range_in_decades": 0.9}, "250 °C": {"prefactor_THz": 7.6, "log10_of_the_rate_per_second": {"r²SCAN": 6.6, "HSE06": 6.5, "DD-PBE0": 6.3, "HISS": 6.0, "HSE06, relaxed": 6.5}, "range_in_decades": 0.6}, "400 °C": {"prefactor_THz": 7.5, "log10_of_the_rate_per_second": {"r²SCAN": 8.0, "HSE06": 7.9, "DD-PBE0": 7.7, "HISS": 7.5, "HSE06, relaxed": 7.9}, "range_in_decades": 0.5}}}, {"hop": "the vacancy moves", "saddles_on_the_way": 2, "film's_change": {"furthest_move": "O by 2.13 Å", "move_over_0.5_Å": "2 O and 2 Ga", "bonds_broken": "2 Ga–O", "bonds_made": "3 Ga–O"}, "saddle": {"its_unstable_mode_moves_most": "O", "moving_O's_metals": "Ga at 1.74 Å (4 O), Ga at 1.83 Å (5 O)", "atoms_within_3.5_Å_of_the_moving_O_xyz": "O 0.00 0.00 0.00; Ga -1.72 0.26 0.04; Ga 1.01 0.64 -1.39; O 1.97 -1.12 -0.99; O -0.54 1.33 -2.44; O 1.58 2.28 -0.65; Ga 0.88 -2.59 -1.07; O -2.22 2.03 0.51; O -2.64 0.01 -1.54; O -2.93 -0.90 0.79; O 0.47 -2.67 1.73; Ga 1.47 2.81 1.16; O -0.70 -3.38 -0.55", "imaginary_wavenumber_cm⁻¹": 87}, "end": {"metals_about_the_emptied_site": "Ga3"}, "end_over_the_start_eV": {"r²SCAN": -0.05, "HSE06": 0.04, "DD-PBE0": 0.09, "HISS": 0.21, "HSE06, relaxed": 0.04}, "barrier_eV": {"r²SCAN": 0.68, "HSE06": 0.71, "DD-PBE0": 0.72, "HISS": 0.78, "HSE06, relaxed": 0.71}, "barrier's_range_across_methods": {"eV": 0.09, "percent_of_their_mean": 13}, "zero-point_change_eV": -0.01, "rates": {"100 °C": {"prefactor_THz": 7.1, "log10_of_the_rate_per_second": {"r²SCAN": 3.6, "HSE06": 3.3, "DD-PBE0": 3.1, "HISS": 2.4, "HSE06, relaxed": 3.2}, "range_in_decades": 1.2}, "250 °C": {"prefactor_THz": 7.1, "log10_of_the_rate_per_second": {"r²SCAN": 6.3, "HSE06": 6.0, "DD-PBE0": 5.9, "HISS": 5.4, "HSE06, relaxed": 6.0}, "range_in_decades": 0.9}, "400 °C": {"prefactor_THz": 7.0, "log10_of_the_rate_per_second": {"r²SCAN": 7.7, "HSE06": 7.5, "DD-PBE0": 7.4, "HISS": 7.0, "HSE06, relaxed": 7.5}, "range_in_decades": 0.7}}}]}, {"charge": "0", "start": {"vacant_O_site_in_the_perfect_film": {"its_metals_(and_how_many_O_each_has)": "Ga at 1.93 Å (6 O), Ga at 1.94 Å (5 O), Ga at 1.98 Å (6 O), Ga at 2.20 Å (5 O)", "Bader_charge_e": -1.34, "electron's_potential_energy_over_the_mean_at_O_eV": 0.54}, "trapped_electrons": {"of_the_highest_filled_level": "Ga with 3 O has 26% (and gains 0.84 e), Ga with 5 O has 14% (and gains 0.36 e)", "closest_of_those_metals": "Ga–Ga at 2.73 Å, against 3.70 in the perfect film"}}, "search": "15 relaxations at neighbouring places, 12 NEBs and 16 saddles", "ionising": "It can give electrons to the conduction band. In r²SCAN the lowest such way found has its top 0.25 eV over the start. That is only an upper bound, and has no rate, since the band lies well over its true edge at this k-point.", "hops": "None with a converged saddle and its electrons trapped all the way was found within about 3.5 eV, which doesn't show that there is none."}], "note_on_the_runs": "A run of rough relaxations has up to four, with the time of all and the steps of the longest.", "run_times": ["rough r²SCAN relaxations of a search, in our DFT code, 8 runs (179 atoms): 203 to 515 s each on 8 vCPUs (AMD EPYC).", "rough r²SCAN bands, with their saddles and descents, in our DFT code, 25 runs (179 atoms): 244 to 1,562 s each on 8 vCPUs (AMD EPYC).", "r²SCAN saddle search and single point, in our DFT code, 4 runs (179 atoms): 292 to 357 s each on 8 vCPUs (AMD EPYC).", "single points in HSE06, DD-PBE0, HISS, with the search for lower states, in our DFT code, 6 runs (179 atoms): 34 to 51 s each on one H200.", "HSE06 saddle search and single point, in our DFT code, 3 runs (179 atoms): 23 to 32 s each on one H200.", "r²SCAN relaxation and single point, in our DFT code, 3 runs (179 atoms): 250 to 274 s each on 8 vCPUs (AMD EPYC).", "HSE06 relaxation and single point, in our DFT code, 3 runs (179 atoms): 21 to 25 s each on one H200.", "the whole cell's rough r²SCAN force constants, by finite differences, in our DFT code, 4 runs (179 atoms): 151 to 199 s each on one H200."]}